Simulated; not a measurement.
{"formula": "Ba3ZnIrO6", "space_group": "C2/c", "property": "Bader charges", "method": {"name": "r²SCAN, with Bader's analysis of the density", "program": "our DFT code", "known_error": "In our tests on over 100 crystals, our DFT code's and VASP's mean charges of an element differed by 0.01 e in the median, and by about 0.3 e at most, in perchlorates, where our DFT code's match a calculation with all the electrons."}, "notes": ["A Bader charge is not an oxidation state: in a salt it's usually smaller, and in an alloy it also counts how the atoms share the space.", "Our own script averages the atoms' charges, and gives any maximum of the density on a bond between two like atoms of a non-metal or metalloid to those atoms.", "The values leave out spin–orbit coupling.", "The remaining notes are on the crystal's structure and ground state.", "The magnetic orders were compared without spin–orbit coupling, which is strong on Ir, and can change which is lowest.", "r²SCAN can choose the wrong magnetic order, or give one to a crystal that really has none."], "caution": "The crystal's structure or ground state is in some doubt; see the notes after the results.", "values": {"mean_charges_e": {"Ba": 1.54, "Zn": 1.24, "Ir": 1.62, "O": -1.25}, "mean_basin_volumes_Å3": {"Ba": 22.8, "Zn": 11.2, "Ir": 12.0, "O": 13.3}}, "structure": {"cell": {"a": 9.39, "b": 10.051, "c": 7.258, "beta": 93.29}, "sites": [["Ba", "4e", 0, 0.1159, 0.25], ["Ba", "8f", 0.1812, 0.4338, 0.3951], ["Zn", "4e", 0, 0.7593, 0.25], ["Ir", "4c", 0.25, 0.25, 0], ["O", "8f", 0.0725, 0.3458, 0.0619], ["O", "8f", 0.1213, 0.0985, 0.9094], ["O", "8f", 0.2012, 0.3141, 0.7306]], "relaxed_in": "r²SCAN", "starting_structure": "a guess, made by putting other elements into another crystal's structure, and relaxing or resizing it with learned potentials"}, "ground_state": {"method": "r²SCAN", "program": "our DFT code", "energy_above_hull_meV_per_atom": 0, "magnetic_order": "ferromagnetic", "kind_of_order_is_decided_in_this_method": false}, "notes_on_the_results": {"notes": ["The remaining notes are on the crystal's structure and ground state.", "The crystal's relaxation began in space group R-3c with 22 atoms in the primitive cell, and didn't keep that symmetry.", "The magnetic order is undecided, since the lowest states are too close to rank with confidence.", "Without a U, the gap in r²SCAN of a compound with moments on an open d shell can be several times too narrow."]}, "run_times": {"this_property": ["Our DFT code, r²SCAN single point with Bader charges (22 atoms, 128 k-points, spin-polarised): 44 s on 16 vCPUs (AMD EPYC)."]}}